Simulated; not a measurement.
{"film": "amorphous InGaZnO₄", "defect": "one H in an oxygen vacancy", "series": "Single H atoms in oxygen vacancies in amorphous InGaZnO₄, from site to site", "method": "Plane-wave PAW DFT in our DFT code, at the one k-point (¼, ¼, ¼) and at the film's own fixed lattice. r²SCAN found the structures, with the middle of a smooth cutoff at 330 eV in the searches and then at 540 eV. HSE06, DD-PBE0 and HISS are single points at those structures, at 510 eV. DD-PBE0 has 1/ε∞ = 0.276 of exact exchange, by the film's calculated ε∞, and HISS is a double range-separated hybrid. An even number of electrons was relaxed without spin, and then tested for a lower magnetic state in r²SCAN, but in the hybrids only at saddles with a narrow gap. \"HSE06, relaxed\" is no single point, but has each structure converged again in HSE06. At each charge DFT relaxed starting structures about the site, and for a full shell that stayed there a learned potential proposed more. The lowest form at the site was taken, which needn't be the lowest in the cell. Where hops were searched, it then settled, step by step, into any lower minimum that it reaches with its electrons kept, either over less than 0.2 eV or, if that minimum is no hop away, by a way no higher than its lowest hop. Values are for the settled form unless they say otherwise. Only forms with the H on metal were searched, and a hydroxyl beside trapped electrons may lie lower. Further electrons count as the defect's if a metal within 4.2 Å of the H has a good share of them, so their trap may be a new bond beside it. Some starts at −1 moved metals or an O by 1 to 3 Å to make room for one, and how fast such a form arises is unknown. The learned potential followed up only the first round of those starts, and only where that gave a new or lower form. A hop moves an O or H by over 1.5 Å to another site, or changes what an H is bonded to. It keeps any trapped electrons at every minimum and saddle on its way, and in r²SCAN has a barrier back of at least 0.15 eV. Its barrier is r²SCAN's highest saddle over the start, with no zero-point energy or correction for images. Where it has several, those within 0.1 eV of that one were tested too, and some lower ones, as where its prefactor is large. Its rate adds the waiting time over any of them that lengthens the wait by a quarter or more in some method. An untested one may still be the slowest. A rate is along that one way, and counts no time in any minimum but the start. A hop's end may fall further. A single hop may be undone, so these aren't the activation energies of diffusion. Climbing-image nudged elastic bands (NEBs) ran towards the likeliest neighbouring minima. A saddle was sought at each hump, and any that converged was relaxed down both sides, until saddles, or NEBs with no hump, joined the two ends, or a few rounds had run. The lowest hops found are given, with each sort of end in turn. Rates are from harmonic transition-state theory with quantum modes and no thermal expansion, times Skodje and Truhlar's tunnelling factor for a parabolic barrier. A prefactor is one saddle's rate divided by exp(−barrier/kT), so it includes the zero-point energy, which the barrier leaves out. Every method's rate has r²SCAN's prefactor, in which any other mode within 15 cm⁻¹ of zero counts as 15. The modes are the whole cell's, at the lower cutoff. Structures and charges are r²SCAN's. In, Ga and Zn count as bonded to O within 2.65, 2.35 and 2.5 Å, and to H within 2.45, 2.2 and 2.25. A bond to O is broken or made if it passes that by 0.15 Å on both sides. Coordinates are in Å from the O, the vacant site, the H or the middle of two H.", "film's_making": "The film is modelled by 8 cubic, periodic and stoichiometric cells of 168 atoms, with no surface and no hydrogen of their own. A learned potential cooled each from a melt, at 10 K/ps from 1,900 to 700 K, at no pressure. r²SCAN relaxed the cells to zero pressure, though a cube keeps a shear stress of about 1 GPa, and aged them: it put a vacancy (neutral, and +2) or a proton at each O, or a hydride beside each metal atom, relaxed, undid that and relaxed again, and kept any form that was over 0.04 eV lower with no O–O or metal–metal bond. A wider search can still find lower ones. A sputtered or ALD film isn't made so, and its structure may differ.", "known_errors": "At 34 sites r²SCAN's search was repeated with twice the effort and another seed. Of their 50 lowest barriers, 37 stayed within 0.05 eV. The rest moved by a median of 24%, and three several-fold, mostly as the defect began in another form. At the full cutoff and with opposite finite differences, 12 hops' r²SCAN prefactors moved by 0.08 of a decade (root mean square; 20%), but the harmonic approximation itself wasn't tested. Converged again in cells eight times as large, in r²SCAN at the lower cutoff, 61 barriers moved by 0.10 eV (root mean square; 12% of their mean), and most where the defect rearranges the film widely. Nine more had saddles whose filled level lay over r²SCAN's conduction edge or within 0.3 eV of it, and at least four of those ionised. Even with their electrons kept at the defect, the nine fell by 25% on average (17% in HSE06 at those structures), and two by over 75%. At the same structures, 31 r²SCAN barriers differed in VASP by 0.05 eV (root mean square; 6%). Against the RPA at the same structures, 36 barriers of defects with H were on average 12% lower in r²SCAN, and 7 to 8% in HSE06 and DD-PBE0, while HISS's scattered by 12%. For 24 of bare vacancies, the root mean square difference was 5% in HSE06 and DD-PBE0, 10% in r²SCAN and 14% in HISS.", "lab_check": "We found no measured barrier or rate that is known to be this defect's, so these values are unchecked. Models of films' anneals and transistors' drift that were built on like calculations have missed their tests against measurements.", "cell": {"atoms": "In24 Ga24 Zn24 O96", "side_Å": 12.93, "film's_density_g/cm³": 5.84}, "site": "cell 2, site 164 (InGaZn), an O that was chosen at random, apart from its cell's others", "charges": [{"charge": "+1", "start": {"vacant_O_site_in_the_perfect_film": {"its_metals_(and_how_many_O_each_has)": "Ga at 1.84 Å (4 O), Zn at 1.96 Å (4 O), In at 2.19 Å (6 O)", "Bader_charge_e": -1.29, "electron's_potential_energy_over_the_mean_at_O_eV": 0.51}, "hydrogen_is": "H on metal", "hydrogen": [{"nearest_O_Å": 2.738, "its_metals": "Ga at 1.66 Å (3 O), Zn at 1.86 Å (3 O)", "Bader_charge_e": -0.46}]}, "search": "52 relaxations at neighbouring places, 52 NEBs and 60 saddles", "hops": [{"hop": "from H on metal to a hydroxyl", "saddles_on_the_way": 2, "H_moves_Å": [3.01], "film's_change": {"furthest_move": "O by 1.11 Å", "move_over_0.5_Å": "3 O, 2 Zn and 1 In", "bonds_broken": "2 In–O, 1 Ga–O and 2 Zn–O", "bonds_made": "1 In–O and 2 Zn–O"}, "saddle": {"its_unstable_mode_moves_most": "H", "hydrogen": [{"nearest_O_Å": 1.419, "next_O_Å": 2.52, "between_those_O_Å": 2.97, "nearest_O's_metals": "Zn at 2.05 Å (4 O), In at 2.12 Å (6 O), In at 2.21 Å (5 O)", "its_metals": "Ga at 1.71 Å (3 O)", "Bader_charge_e": 0.03}], "atoms_within_3.5_Å_of_the_moving_H_xyz": "H 0.00 0.00 0.00; O -0.90 1.06 0.29; Ga 0.49 -0.83 -1.41; In -0.89 0.12 2.29; O -1.31 -0.76 -2.02; O 1.36 0.67 -2.17; Zn -2.27 0.77 -1.20; O -2.01 -1.38 1.31; O 2.13 1.81 0.70; In 0.11 2.89 0.67; Zn 2.82 0.93 -0.89; O 0.41 -1.43 2.83; In -2.46 -2.20 -0.73; In -0.28 -2.99 1.57; O 0.36 1.76 2.88", "imaginary_wavenumber_cm⁻¹": 1266}, "end": {"hydrogen_is": "a hydroxyl", "hydrogen": [{"nearest_O_Å": 0.973, "next_O_Å": 2.01, "between_those_O_Å": 2.95, "nearest_O's_metals": "In at 2.10 Å (6 O), In at 2.24 Å (5 O)", "Bader_charge_e": 0.59}], "trapped_electrons": {"of_the_highest_filled_level": "Ga with 3 O has 24% (and gains 0.78 e), Zn with 3 O has 16% (and gains 0.35 e)", "closest_of_those_metals": "Ga–Zn at 2.57 Å, against 2.94 in the perfect film"}}, "end_over_the_start_eV": {"r²SCAN": 0.02, "HSE06": 0.03, "DD-PBE0": 0.08, "HISS": 0.32, "HSE06, relaxed": 0.03}, "barrier_eV": {"r²SCAN": 1.46, "HSE06": 1.58, "DD-PBE0": 1.63, "HISS": 1.87, "HSE06, relaxed": 1.57}, "barrier's_range_across_methods": {"eV": 0.4, "percent_of_their_mean": 25}, "zero-point_change_eV": -0.08, "rates": {"100 °C": {"prefactor_THz": 990.0, "log10_of_the_rate_per_second": {"r²SCAN": -4.8, "HSE06": -6.4, "DD-PBE0": -7.1, "HISS": -10.2, "HSE06, relaxed": -6.3}, "range_in_decades": 5.4, "H's_rate_over_D's": 3.5}, "250 °C": {"prefactor_THz": 320.0, "log10_of_the_rate_per_second": {"r²SCAN": 0.4, "HSE06": -0.7, "DD-PBE0": -1.2, "HISS": -3.5, "HSE06, relaxed": -0.7}, "range_in_decades": 3.9, "H's_rate_over_D's": 2.0}, "400 °C": {"prefactor_THz": 220.0, "log10_of_the_rate_per_second": {"r²SCAN": 3.4, "HSE06": 2.5, "DD-PBE0": 2.1, "HISS": 0.4, "HSE06, relaxed": 2.6}, "range_in_decades": 3.0, "H's_rate_over_D's": 1.7}}}, {"hop": "from H on metal to a hydroxyl", "saddles_on_the_way": 3, "H_moves_Å": [2.61], "film's_change": {"furthest_move": "Zn by 1.20 Å", "move_over_0.5_Å": "2 Zn, 4 O and 1 In", "bonds_broken": "1 In–O, 1 Ga–O and 2 Zn–O", "bonds_made": "1 In–O and 3 Zn–O"}, "saddle": {"its_unstable_mode_moves_most": "H", "hydrogen": [{"nearest_O_Å": 1.504, "its_metals": "Ga at 1.88 Å (3 O), Zn at 1.94 Å (3 O)", "Bader_charge_e": -0.08}], "atoms_within_3.5_Å_of_the_moving_H_xyz": "H 0.00 0.00 0.00; O 1.26 0.71 -0.41; Ga -1.73 0.27 -0.68; Zn -0.05 -1.67 0.99; Zn 0.41 2.35 0.13; O -1.11 2.00 -1.06; O 1.57 -0.96 1.97; Zn 2.72 0.10 0.72; O -1.74 -1.00 -2.01; O 0.26 -2.99 -0.40; Zn 1.88 1.15 -2.25; Zn -1.02 -2.79 -1.83", "imaginary_wavenumber_cm⁻¹": 1254}, "end": {"hydrogen_is": "a hydroxyl", "hydrogen": [{"nearest_O_Å": 0.968, "next_O_Å": 2.63, "between_those_O_Å": 2.86, "nearest_O's_metals": "Zn at 2.01 Å (4 O), Zn at 2.02 Å (4 O), Zn at 2.08 Å (5 O)", "Bader_charge_e": 0.57}], "trapped_electrons": {"of_the_highest_filled_level": "Ga with 3 O has 23% (and gains 0.71 e), Zn with 3 O has 17% (and gains 0.39 e)", "closest_of_those_metals": "Ga–Zn at 2.80 Å, against 2.94 in the perfect film"}}, "end_over_the_start_eV": {"r²SCAN": 0.28, "HSE06": 0.29, "DD-PBE0": 0.33, "HISS": 0.54, "HSE06, relaxed": 0.28}, "barrier_eV": {"r²SCAN": 1.58, "HSE06": 1.69, "DD-PBE0": 1.74, "HISS": 2.02, "HSE06, relaxed": 1.67}, "barrier's_range_across_methods": {"eV": 0.44, "percent_of_their_mean": 25}, "zero-point_change_eV": -0.11, "rates": {"100 °C": {"prefactor_THz": 1100.0, "log10_of_the_rate_per_second": {"r²SCAN": -6.2, "HSE06": -7.7, "DD-PBE0": -8.5, "HISS": -12.2, "HSE06, relaxed": -7.5}, "range_in_decades": 6.0, "H's_rate_over_D's": 3.8}, "250 °C": {"prefactor_THz": 300.0, "log10_of_the_rate_per_second": {"r²SCAN": -0.7, "HSE06": -1.8, "DD-PBE0": -2.3, "HISS": -4.9, "HSE06, relaxed": -1.6}, "range_in_decades": 4.2, "H's_rate_over_D's": 2.2}, "400 °C": {"prefactor_THz": 190.0, "log10_of_the_rate_per_second": {"r²SCAN": 2.5, "HSE06": 1.6, "DD-PBE0": 1.2, "HISS": -0.8, "HSE06, relaxed": 1.8}, "range_in_decades": 3.3, "H's_rate_over_D's": 1.8}}}, {"hop": "H moves among the metals", "saddles_on_the_way": 5, "H_moves_Å": [3.56], "film's_change": {"furthest_move": "O by 1.12 Å", "move_over_0.5_Å": "8 O, 2 Ga, 1 In and 1 Zn", "bonds_broken": "1 In–O, 2 Ga–O and 3 Zn–O", "bonds_made": "1 In–O, 1 Ga–O and 3 Zn–O"}, "saddle": {"its_unstable_mode_moves_most": "H", "hydrogen": [{"nearest_O_Å": 2.43, "its_metals": "Zn at 1.72 Å (4 O)", "Bader_charge_e": -0.43}], "atoms_within_3.5_Å_of_the_moving_H_xyz": "H 0.00 0.00 0.00; Zn 0.03 -0.03 -1.72; Zn 1.62 1.68 -0.44; O -2.33 0.56 0.38; O 2.01 -0.20 -1.42; Ga -2.25 -1.17 -0.24; O -0.17 -0.33 2.58; O -1.08 -1.73 -1.75; O 0.14 2.00 -1.80; In 0.16 -2.28 1.75; Ga 2.33 -1.75 -0.43; In -1.71 1.08 2.36; O 0.99 -3.02 -0.08; O 2.49 -1.49 1.39; O -1.82 -2.50 0.96", "imaginary_wavenumber_cm⁻¹": 340}, "end": {"hydrogen_is": "H on metal", "hydrogen": [{"nearest_O_Å": 2.371, "its_metals": "Ga at 1.70 Å (4 O), In at 2.12 Å (6 O)", "Bader_charge_e": -0.45}]}, "end_over_the_start_eV": {"r²SCAN": 1.54, "HSE06": 1.52, "DD-PBE0": 1.51, "HISS": 1.52, "HSE06, relaxed": 1.51}, "barrier_eV": {"r²SCAN": 2.02, "HSE06": 2.08, "DD-PBE0": 2.08, "HISS": 2.15, "HSE06, relaxed": 2.07}, "barrier's_range_across_methods": {"eV": 0.13, "percent_of_their_mean": 6}, "zero-point_change_eV": -0.06, "rates": {"100 °C": {"prefactor_THz": 810.0, "log10_of_the_rate_per_second": {"r²SCAN": -12.4, "HSE06": -13.1, "DD-PBE0": -13.2, "HISS": -14.1, "HSE06, relaxed": -13.0}, "range_in_decades": 1.8, "H's_rate_over_D's": 1.7}, "250 °C": {"prefactor_THz": 630.0, "log10_of_the_rate_per_second": {"r²SCAN": -4.7, "HSE06": -5.2, "DD-PBE0": -5.2, "HISS": -5.9, "HSE06, relaxed": -5.1}, "range_in_decades": 1.3, "H's_rate_over_D's": 1.5}, "400 °C": {"prefactor_THz": 570.0, "log10_of_the_rate_per_second": {"r²SCAN": -0.4, "HSE06": -0.8, "DD-PBE0": -0.8, "HISS": -1.4, "HSE06, relaxed": -0.7}, "range_in_decades": 1.0, "H's_rate_over_D's": 1.4}}}]}], "note_on_the_runs": "A run of rough relaxations has up to four, with the time of all and the steps of the longest.", "run_times": ["rough r²SCAN relaxations of a search, in our DFT code, 18 runs (168 atoms): 227 to 646 s each on 8 vCPUs (AMD EPYC).", "rough r²SCAN bands, with their saddles and descents, in our DFT code, 52 runs (168 atoms): 92 to 2,316 s each on 8 vCPUs (AMD EPYC).", "r²SCAN saddle search and single point, in our DFT code, 3 runs (168 atoms): 255 to 347 s each on 8 vCPUs (AMD EPYC).", "single points in HSE06, DD-PBE0, HISS, with the search for lower states, in our DFT code, 6 runs (168 atoms): 39 to 55 s each on one H200.", "HSE06 saddle search and single point, in our DFT code, 3 runs (168 atoms): 29 to 31 s each on one H200.", "r²SCAN relaxation and single point, in our DFT code, 3 runs (168 atoms): 213 to 223 s each on 8 vCPUs (AMD EPYC).", "HSE06 relaxation and single point, in our DFT code, 3 runs (168 atoms): 27 s each on one H200.", "the whole cell's rough r²SCAN force constants, by finite differences, in our DFT code (168 atoms): 207 s on one H100.", "the whole cell's rough r²SCAN force constants, by finite differences, in our DFT code, 3 runs (168 atoms): 175 to 211 s each on one H200."]}